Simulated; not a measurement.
{"material": "I4/mmm CaO₂(001) on R-3m NaTmS₂(0001)", "family": "junctions of semiconductors and insulators", "design": {"substrate": "NaTmS2", "film": "CaO2", "fit": 1}, "method": "One abrupt interface between two stoichiometric slabs in vacuum, at 0 K, with the film strained to the substrate. Indices are on the axes of each space group's standard setting. Each crystal was relaxed beforehand in r²SCAN+rVV10 in VASP. The learned potential PET-MAD ranked its faces and endings, and with D3 chose the arrangement, and but for magnetic metals and some other magnets set the film's thinning and inner displacements and each slab's far face, which DFT holds as they are. r²SCAN+rVV10 in our DFT code (PAW, 480 eV, dipole correction) relaxed up to 6 Å on each side of the interface, and the same atoms of each slab alone, for up to three pairs of endings. The values are those of the pair with the highest work of separation less the cost of its two cuts, which is the potential's less what the bare slabs gain in DFT. Band edges are those of the unstrained bulk crystals in HSE06, plus any spin–orbit shift, lined up by the atoms' potentials in each slab's middle, and followed to the interface along any field there. The spin–orbit shifts of NaTmS₂ are from r²SCAN in VASP.", "check_against_measurements": {"summary": "The valence offsets were compared with published measurements on 103 pairs, whatever face was measured, and the conduction offsets on 40, many of them derived from measured gaps. They were 0.91 and 0.93 eV off (root mean square). Half of the valence offsets were within 0.38 eV, but 19 missed by over 1 eV, and the worst by 3.9 eV. Sorted afterwards, those with a face that is said to be made neutral by a partly filled plane, or with a warning of a field, did no better than predicting no change, and those with a gap of over 6 eV were about 1.2 eV off. The work and the dipole are unchecked. About a fifth of the library was added after this comparison: most of its magnets, ordered alloys and semimetals, every crystal of over 24 atoms, and those with Pr, Nd or a noble gas.", "properties": {"valence offset": {"bar": "missed, with a mean error in a change of 0.92 eV, against a bar of 0.35 and 1.76 for predicting no change", "least_change_taken_as_resolved": "0.95 eV"}, "conduction offset": {"bar": "missed, with a mean error in a change of 0.70 eV, against a bar of 0.35 and 1.42 for predicting no change", "least_change_taken_as_resolved": "0.95 eV"}}}, "known_limit": "Where our DFT code holds a lanthanide's 4f shell in the core, it uses pslibrary's PAW files with an added f projector. That projector was set by agreement with VASP, so a repeat in VASP isn't wholly independent. Our DFT code often warns that a k-mesh, which is shifted off Γ, lacks the crystal's symmetry. For 107 bulk crystals with that warning, the HSE06 gaps were within 0.1 eV of VASP's. Its effect on the slabs is untested.", "warnings": ["The 4f electrons of Tm are held in the core, as for a trivalent atom, by pslibrary's PAW files with an added f projector that was set by agreement with VASP.", "Nothing tests how far the two crystals would react in time, or whether this interface could be grown. Other faces, endings or oxygen contents can give very different values."], "caution": "Some of these results are doubtful; see the notes after them.", "substrate": {"formula": "NaTmS2", "space_group": "R-3m", "lattice_lengths_A": [3.896, 3.896, 19.649], "face": "(0001)", "cells_in_the_ending": 2, "outer_planes_before_relaxing": "Na, S₂ at 1.8 Å", "on_the_relaxed_bare_face": "each element's outermost atom lies at a depth of 0.0 Å for Na, 1.4 Å for S and 2.9 Å for Tm", "hse06_gap_eV": 3.17, "r2scan_rvv10_gap_without_spin_orbit_coupling_eV": 2.67, "spin_orbit_coupling_included": true, "bare_ionisation_energy_eV": 3.58, "bare_electron_affinity_eV": 0.41}, "film": {"formula": "CaO2", "space_group": "I4/mmm", "lattice_lengths_A": [3.273, 3.273, 6.634], "face": "(001)", "cells_in_the_ending": 1, "outer_planes_before_relaxing": "O, Ca at 0.8 Å, O at 1.5 Å", "on_the_relaxed_bare_face": "each element's outermost atom lies at a depth of 0.0 Å for O and 0.8 Å for Ca", "note": "The lattice lengths are the unstrained crystal's, and the bare levels the strained film's.", "hse06_gap_eV": 5.02, "r2scan_rvv10_gap_without_spin_orbit_coupling_eV": 3.51, "spin_orbit_coupling_included": false, "bare_ionisation_energy_eV": 6.45, "bare_electron_affinity_eV": 1.43}, "fit": "10 cells of CaO₂(001) on 8 of NaTmS₂(0001), with [100] along [1-100], in 105.2 Å² and 276 atoms; the film is strained by +3.1% and −4.8% in the plane and +0.7% along its normal", "values": {"valence_offset_eV": -2.32, "conduction_offset_eV": -0.47, "work_of_separation_J_per_m2": 0.38, "shortest_distance_across_A": 2.16, "interface_dipole_eV": 0.55, "alignment": "staggered (type II), with the lower conduction edge in CaO₂ and the higher valence edge in NaTmS₂"}, "standard_errors": {}, "definitions": {"valence_offset_eV": "The film's valence edge less the substrate's.", "conduction_offset_eV": "The film's conduction edge less the substrate's.", "work_of_separation_J_per_m2": "The energy to part the interface into two relaxed slabs, with the film still strained.", "shortest_distance_across_A": "The shortest distance between an atom of the substrate and one of the film.", "interface_dipole_eV": "How far joining raises the film's levels against the substrate's, from where a common vacuum level puts them."}, "search": ["the learned potential PET-MAD, with D3's dispersion, relaxed 32 placings, and has a work of separation of 0.56 J/m² for this one", "NaTmS₂(0001) is made neutral by a partly filled outer plane, and ends, before relaxing and in 2 cells of its face, in Na, S₂ at 1.8 Å", "CaO₂ ends, before relaxing and in one cell of its face, in O, Ca at 0.8 Å, O at 1.5 Å", "the potential has no spin, and was given Y in place of Tm"], "other_endings": [], "bonding": "shortest distance across 2.16 Å (O–Na, the film's atom first); contacts within 1.17 times their covalent radii and 0.7 Å of both atoms' shortest: O–Na 4.8 per nm² at 2.16–2.47 Å, Ca–Na 1.0 per nm² at 3.14 Å", "structure": {"cell_A": [[-5.844, -3.374, 0.0], [7.792, -13.496, 0.0], [0.0, 0.0, 53.76]], "symbols": "Na S S Tm Tm S S Na Na S S Tm Tm S S Na Na S S Tm Tm S S Na Na S S Tm Tm S S Na Na S S Tm Tm S S Na Na S S Tm Tm S S Na Na S S Tm Tm S S Na Na S S Tm Tm S S Na Na S S Tm Tm S S Na Na S S Tm Tm S S Na Na S S Tm Tm S S Na Na S S Tm Tm S S Na O Ca O O Ca O O Ca O O Ca O O Ca O O Ca O O Ca O O Ca O O Ca O O Ca O O Ca O O Ca O O Ca O O Ca O O Ca O O Ca O O Ca O O Ca O O Ca O O Ca O O Ca O O Ca O O Ca O O Ca O O Ca O O Ca O O Ca O O Ca O O Ca O O Ca O O Ca O O Ca O O Ca O O Ca O O Ca O O Ca O O Ca O O Ca O O Ca O O Ca O O Ca O O Ca O O Ca O O Ca O O Ca O O Ca O O Ca O O Ca O O Ca O O Ca O O Ca O O Ca O O Ca O O Ca O O Ca O O Ca O O Ca O O Ca O O Ca O O Ca O", "substrate_atoms": 96, "positions_from_the_learned_potential_A": [[1.92, -10.14, 7.2], [-0.0, -11.25, 8.62], [3.89, -11.25, 8.57], [3.91, -8.99, 10.11], [1.93, -12.38, 10.16], [1.96, -10.11, 11.67], [5.83, -10.13, 11.67], [3.9, -11.25, 13.45], [0.0, -11.25, 13.45], [1.95, -12.37, 15.24], [3.9, -9.0, 15.24], [5.84, -10.12, 16.73], [1.95, -10.12, 16.73], [3.9, -11.25, 18.22], [0.0, -11.25, 18.22], [3.9, -9.0, 20.0], [1.95, -12.37, 20.0], [1.93, -10.13, 21.74], [0.01, -13.49, 21.74], [-0.02, -11.26, 23.33], [3.9, -11.24, 23.29], [3.89, -9.0, 24.81], [1.94, -12.36, 24.82], [1.98, -10.1, 26.36], [-0.03, -6.76, 7.2], [-1.95, -7.87, 8.62], [1.94, -7.87, 8.57], [1.96, -5.62, 10.11], [-0.02, -9.01, 10.16], [0.02, -6.74, 11.67], [3.88, -6.76, 11.67], [1.95, -7.87, 13.45], [-1.95, -7.87, 13.45], [-0.0, -9.0, 15.24], [1.95, -5.62, 15.24], [3.9, -6.75, 16.73], [0.0, -6.75, 16.73], [1.95, -7.87, 18.22], [-1.95, -7.87, 18.22], [1.95, -5.62, 20.0], [0.0, -9.0, 20.0], [-0.01, -6.75, 21.74], [-1.94, -10.12, 21.74], [-1.96, -7.89, 23.32], [1.96, -7.87, 23.29], [1.95, -5.63, 24.8], [0.0, -9.01, 24.82], [0.05, -6.78, 26.26], [-1.97, -3.39, 7.2], [-3.9, -4.5, 8.62], [-0.0, -4.5, 8.57], [0.01, -2.24, 10.11], [-1.97, -5.63, 10.16], [-1.93, -3.36, 11.67], [1.93, -3.38, 11.67], [0.0, -4.5, 13.45], [-3.9, -4.5, 13.45], [-1.95, -5.62, 15.24], [-0.0, -2.25, 15.24], [1.95, -3.37, 16.73], [-1.95, -3.37, 16.73], [0.0, -4.5, 18.22], [-3.9, -4.5, 18.22], [0.0, -2.25, 20.0], [-1.95, -5.62, 20.0], [-1.96, -3.38, 21.75], [-3.88, -6.74, 21.74], [-3.91, -4.51, 23.32], [0.02, -4.49, 23.29], [0.01, -2.24, 24.82], [-1.94, -5.63, 24.82], [-1.94, -3.37, 26.2], [3.87, -13.51, 7.2], [1.95, -14.62, 8.62], [5.84, -14.62, 8.57], [5.86, -12.37, 10.11], [3.87, -15.76, 10.16], [3.91, -13.48, 11.67], [7.77, -13.51, 11.67], [5.84, -14.62, 13.45], [1.95, -14.62, 13.45], [3.9, -15.75, 15.24], [5.84, -12.37, 15.24], [7.79, -13.5, 16.73], [3.9, -13.5, 16.73], [5.84, -14.62, 18.22], [1.95, -14.62, 18.22], [5.84, -12.37, 20.0], [3.9, -15.75, 20.0], [3.88, -13.5, 21.75], [-5.83, -3.37, 21.74], [1.93, -14.63, 23.32], [5.86, -14.61, 23.29], [5.84, -12.36, 24.8], [3.89, -15.73, 24.82], [3.89, -13.44, 26.26], [2.24, -6.34, 46.56], [0.01, -5.83, 45.74], [2.25, -6.34, 45.05], [-0.01, -5.82, 43.19], [2.24, -6.33, 42.42], [0.0, -5.82, 41.69], [2.24, -6.33, 39.86], [0.0, -5.82, 39.1], [2.25, -6.33, 38.35], [0.0, -5.82, 36.52], [2.25, -6.33, 35.76], [0.0, -5.82, 35.01], [2.24, -6.33, 33.18], [0.01, -5.81, 32.5], [2.22, -6.32, 31.67], [0.04, -5.85, 29.75], [2.27, -6.32, 29.05], [-0.01, -5.79, 28.25], [0.69, -3.64, 46.56], [-1.55, -3.13, 45.74], [0.69, -3.64, 45.05], [-1.57, -3.12, 43.19], [0.68, -3.63, 42.42], [-1.55, -3.12, 41.69], [0.69, -3.63, 39.86], [-1.55, -3.12, 39.1], [0.69, -3.63, 38.35], [-1.55, -3.12, 36.52], [0.69, -3.63, 35.76], [-1.55, -3.12, 35.01], [0.69, -3.63, 33.18], [-1.55, -3.11, 32.49], [0.68, -3.61, 31.67], [-1.54, -3.13, 29.8], [0.72, -3.62, 29.11], [-1.55, -3.11, 28.3], [-0.87, -0.94, 46.56], [4.68, -13.93, 45.74], [-0.87, -0.94, 45.05], [4.67, -13.91, 43.19], [-0.88, -0.93, 42.42], [4.68, -13.92, 41.69], [-0.87, -0.93, 39.86], [4.68, -13.92, 39.1], [-0.87, -0.93, 38.35], [4.68, -13.92, 36.52], [-0.87, -0.93, 35.76], [4.68, -13.92, 35.01], [-0.87, -0.93, 33.18], [4.69, -13.91, 32.5], [-0.88, -0.9, 31.67], [4.68, -13.9, 29.76], [-0.84, -0.92, 29.11], [4.7, -13.94, 28.26], [5.36, -11.74, 46.56], [3.12, -11.23, 45.74], [5.36, -11.73, 45.05], [3.11, -11.21, 43.19], [5.35, -11.73, 42.42], [3.12, -11.22, 41.69], [5.36, -11.73, 39.86], [3.12, -11.22, 39.1], [5.36, -11.73, 38.35], [3.12, -11.22, 36.52], [5.36, -11.73, 35.76], [3.12, -11.22, 35.01], [5.36, -11.73, 33.18], [3.13, -11.21, 32.52], [5.35, -11.71, 31.67], [3.14, -11.2, 29.69], [5.39, -11.71, 29.06], [3.08, -11.26, 28.18], [3.8, -9.04, 46.56], [1.56, -8.53, 45.74], [3.8, -9.04, 45.05], [1.55, -8.52, 43.19], [3.8, -9.03, 42.42], [1.56, -8.52, 41.69], [3.8, -9.03, 39.86], [1.56, -8.52, 39.1], [3.8, -9.03, 38.35], [1.56, -8.52, 36.52], [3.8, -9.03, 35.76], [1.56, -8.52, 35.01], [3.8, -9.03, 33.18], [1.57, -8.5, 32.52], [3.78, -9.01, 31.67], [1.59, -8.53, 29.68], [3.83, -9.02, 29.04], [1.52, -8.53, 28.16], [-0.68, -8.03, 46.56], [-2.92, -7.52, 45.74], [-0.68, -8.02, 45.05], [-2.93, -7.5, 43.19], [-0.68, -8.01, 42.42], [-2.92, -7.51, 41.69], [-0.68, -8.02, 39.86], [-2.92, -7.51, 39.1], [-0.68, -8.02, 38.35], [-2.92, -7.51, 36.52], [-0.68, -8.02, 35.76], [-2.92, -7.51, 35.01], [-0.68, -8.02, 33.18], [-2.93, -7.5, 32.47], [-0.65, -7.99, 31.68], [-2.93, -7.53, 29.84], [-0.7, -8.06, 29.26], [-2.87, -7.5, 28.33], [-2.24, -5.33, 46.56], [-4.48, -4.82, 45.74], [-2.23, -5.32, 45.05], [-4.49, -4.8, 43.19], [-2.24, -5.31, 42.42], [-4.48, -4.81, 41.69], [-2.24, -5.32, 39.86], [-4.48, -4.81, 39.1], [-2.24, -5.32, 38.35], [-4.48, -4.81, 36.52], [-2.24, -5.32, 35.76], [-4.48, -4.81, 35.01], [-2.24, -5.32, 33.18], [-4.48, -4.8, 32.47], [-2.22, -5.29, 31.67], [-4.47, -4.82, 29.84], [-2.24, -5.34, 29.2], [-4.44, -4.79, 28.32], [-3.79, -2.63, 46.56], [1.76, -15.62, 45.74], [-3.79, -2.62, 45.05], [1.75, -15.6, 43.19], [-3.8, -2.62, 42.42], [1.76, -15.61, 41.69], [-3.79, -2.62, 39.86], [1.76, -15.61, 39.1], [-3.79, -2.62, 38.35], [1.76, -15.61, 36.52], [-3.79, -2.62, 35.76], [1.76, -15.61, 35.01], [-3.79, -2.62, 33.18], [1.75, -15.6, 32.46], [-3.78, -2.57, 31.68], [1.74, -15.62, 29.85], [-3.81, -2.62, 29.21], [1.8, -15.58, 28.33], [2.44, -13.42, 46.56], [0.2, -12.92, 45.74], [2.44, -13.42, 45.05], [0.19, -12.9, 43.19], [2.43, -13.41, 42.42], [0.2, -12.91, 41.69], [2.44, -13.41, 39.86], [0.2, -12.91, 39.1], [2.44, -13.41, 38.35], [0.2, -12.91, 36.52], [2.44, -13.41, 35.76], [0.2, -12.91, 35.01], [2.44, -13.41, 33.18], [0.19, -12.91, 32.48], [2.46, -13.36, 31.68], [0.16, -12.94, 29.87], [2.4, -13.42, 29.27], [0.24, -12.88, 28.35], [0.88, -10.73, 46.56], [-1.36, -10.22, 45.74], [0.88, -10.72, 45.05], [-1.37, -10.2, 43.19], [0.87, -10.71, 42.42], [-1.36, -10.21, 41.69], [0.88, -10.72, 39.86], [-1.36, -10.21, 39.1], [0.88, -10.72, 38.35], [-1.36, -10.21, 36.52], [0.88, -10.72, 35.76], [-1.36, -10.21, 35.01], [0.88, -10.72, 33.18], [-1.38, -10.21, 32.47], [0.91, -10.67, 31.68], [-1.4, -10.24, 29.86], [0.85, -10.75, 29.32], [-1.3, -10.19, 28.35]], "relaxed_positions_A": [[1.92, -10.14, 7.2], [-0.0, -11.25, 8.62], [3.89, -11.25, 8.57], [3.91, -8.99, 10.11], [1.93, -12.38, 10.16], [1.96, -10.11, 11.67], [5.83, -10.13, 11.67], [3.9, -11.25, 13.45], [0.0, -11.25, 13.45], [1.95, -12.37, 15.24], [3.9, -9.0, 15.24], [5.84, -10.12, 16.73], [1.95, -10.12, 16.73], [3.9, -11.25, 18.22], [0.0, -11.25, 18.22], [3.9, -9.0, 20.0], [1.95, -12.37, 20.0], [1.93, -10.13, 21.8], [-0.01, -13.5, 21.78], [-0.04, -11.27, 23.28], [3.9, -11.23, 23.28], [3.9, -9.0, 24.8], [1.91, -12.38, 24.75], [1.94, -10.12, 26.14], [-0.03, -6.76, 7.2], [-1.95, -7.87, 8.62], [1.94, -7.87, 8.57], [1.96, -5.62, 10.11], [-0.02, -9.01, 10.16], [0.02, -6.74, 11.67], [3.88, -6.76, 11.67], [1.95, -7.87, 13.45], [-1.95, -7.87, 13.45], [0.0, -9.0, 15.24], [1.95, -5.62, 15.24], [3.9, -6.75, 16.73], [0.0, -6.75, 16.73], [1.95, -7.87, 18.22], [-1.95, -7.87, 18.22], [1.95, -5.62, 20.0], [0.0, -9.0, 20.0], [-0.01, -6.76, 21.8], [-1.96, -10.13, 21.78], [-1.98, -7.9, 23.28], [1.96, -7.87, 23.28], [1.96, -5.63, 24.78], [-0.03, -9.02, 24.75], [-0.0, -6.78, 26.08], [-1.97, -3.39, 7.2], [-3.9, -4.5, 8.62], [-0.0, -4.5, 8.57], [0.01, -2.24, 10.11], [-1.97, -5.63, 10.16], [-1.93, -3.36, 11.67], [1.93, -3.38, 11.67], [0.0, -4.5, 13.45], [-3.9, -4.5, 13.45], [-1.95, -5.62, 15.24], [0.0, -2.25, 15.24], [1.95, -3.37, 16.73], [-1.95, -3.37, 16.73], [0.0, -4.5, 18.22], [-3.9, -4.5, 18.22], [0.0, -2.25, 20.0], [-1.95, -5.62, 20.0], [-1.96, -3.38, 21.8], [-3.9, -6.75, 21.78], [-3.93, -4.52, 23.27], [0.02, -4.5, 23.27], [0.01, -2.24, 24.76], [-1.98, -5.65, 24.75], [-1.96, -3.38, 26.02], [3.87, -13.51, 7.2], [1.95, -14.62, 8.62], [5.84, -14.62, 8.57], [5.86, -12.37, 10.11], [3.87, -15.76, 10.16], [3.91, -13.48, 11.67], [7.77, -13.51, 11.67], [5.84, -14.62, 13.45], [1.95, -14.62, 13.45], [3.9, -15.75, 15.24], [5.84, -12.37, 15.24], [7.79, -13.5, 16.73], [3.9, -13.5, 16.73], [5.84, -14.62, 18.22], [1.95, -14.62, 18.22], [5.84, -12.37, 20.0], [3.9, -15.75, 20.0], [3.88, -13.5, 21.8], [-5.85, -3.37, 21.78], [1.91, -14.63, 23.28], [5.86, -14.61, 23.27], [5.85, -12.36, 24.78], [3.86, -15.76, 24.75], [3.87, -13.48, 26.07], [2.31, -6.3, 46.3], [0.07, -5.8, 45.48], [2.31, -6.3, 44.79], [0.06, -5.78, 42.92], [2.3, -6.29, 42.16], [0.07, -5.79, 41.43], [2.31, -6.29, 39.59], [0.07, -5.79, 38.84], [2.31, -6.29, 38.09], [0.07, -5.79, 36.25], [2.31, -6.29, 35.5], [0.07, -5.79, 34.75], [2.31, -6.29, 32.92], [0.08, -5.77, 32.18], [2.29, -6.3, 31.42], [0.13, -5.81, 29.55], [2.34, -6.28, 28.68], [0.03, -5.76, 28.06], [0.75, -3.6, 46.3], [-1.49, -3.1, 45.48], [0.75, -3.6, 44.79], [-1.5, -3.08, 42.92], [0.74, -3.59, 42.16], [-1.49, -3.09, 41.43], [0.75, -3.59, 39.59], [-1.49, -3.09, 38.84], [0.75, -3.6, 38.09], [-1.49, -3.09, 36.25], [0.75, -3.59, 35.5], [-1.49, -3.09, 34.75], [0.75, -3.59, 32.92], [-1.48, -3.08, 32.18], [0.74, -3.59, 31.42], [-1.46, -3.08, 29.59], [0.79, -3.58, 28.79], [-1.49, -3.08, 28.1], [-0.81, -0.91, 46.3], [4.74, -13.89, 45.48], [-0.81, -0.9, 44.79], [4.73, -13.88, 42.92], [-0.82, -0.89, 42.16], [4.74, -13.89, 41.43], [-0.81, -0.9, 39.59], [4.74, -13.89, 38.84], [-0.81, -0.9, 38.09], [4.74, -13.89, 36.25], [-0.81, -0.9, 35.5], [4.74, -13.89, 34.75], [-0.81, -0.9, 32.92], [4.75, -13.87, 32.18], [-0.82, -0.89, 31.42], [4.76, -13.83, 29.56], [-0.77, -0.87, 28.79], [4.74, -13.91, 28.07], [5.42, -11.7, 46.3], [3.18, -11.19, 45.48], [5.43, -11.7, 44.79], [3.17, -11.18, 42.92], [5.42, -11.69, 42.16], [3.18, -11.19, 41.43], [5.42, -11.69, 39.59], [3.18, -11.19, 38.84], [5.42, -11.69, 38.09], [3.18, -11.19, 36.25], [5.42, -11.69, 35.5], [3.18, -11.19, 34.75], [5.42, -11.69, 32.92], [3.2, -11.17, 32.2], [5.4, -11.69, 31.42], [3.23, -11.14, 29.48], [5.45, -11.67, 28.7], [3.13, -11.23, 27.97], [3.87, -9.0, 46.3], [1.63, -8.5, 45.48], [3.87, -9.0, 44.79], [1.61, -8.48, 42.92], [3.86, -8.99, 42.16], [1.63, -8.49, 41.43], [3.87, -8.99, 39.59], [1.63, -8.49, 38.84], [3.87, -8.99, 38.09], [1.63, -8.49, 36.25], [3.87, -8.99, 35.5], [1.63, -8.49, 34.75], [3.87, -8.99, 32.92], [1.64, -8.47, 32.21], [3.84, -9.0, 31.42], [1.69, -8.48, 29.47], [3.9, -8.97, 28.64], [1.55, -8.5, 27.97], [-0.61, -7.99, 46.3], [-2.85, -7.48, 45.48], [-0.61, -7.99, 44.79], [-2.87, -7.47, 42.92], [-0.62, -7.98, 42.16], [-2.85, -7.48, 41.43], [-0.61, -7.98, 39.59], [-2.85, -7.48, 38.84], [-0.61, -7.98, 38.09], [-2.86, -7.47, 36.25], [-0.61, -7.98, 35.5], [-2.85, -7.48, 34.75], [-0.61, -7.98, 32.92], [-2.87, -7.48, 32.14], [-0.59, -7.97, 31.43], [-2.88, -7.51, 29.62], [-0.62, -8.01, 29.03], [-2.78, -7.44, 28.11], [-2.17, -5.29, 46.3], [-4.41, -4.78, 45.48], [-2.17, -5.29, 44.79], [-4.43, -4.77, 42.92], [-2.18, -5.28, 42.16], [-4.41, -4.78, 41.43], [-2.17, -5.28, 39.59], [-4.41, -4.78, 38.84], [-2.17, -5.28, 38.09], [-4.41, -4.78, 36.25], [-2.17, -5.28, 35.5], [-4.41, -4.78, 34.75], [-2.17, -5.28, 32.92], [-4.42, -4.77, 32.14], [-2.16, -5.27, 31.42], [-4.43, -4.78, 29.62], [-2.17, -5.3, 28.96], [-4.35, -4.74, 28.11], [-3.73, -2.59, 46.3], [1.82, -15.58, 45.48], [-3.73, -2.59, 44.79], [1.81, -15.57, 42.92], [-3.74, -2.58, 42.16], [1.82, -15.57, 41.43], [-3.73, -2.58, 39.59], [1.82, -15.57, 38.84], [-3.73, -2.58, 38.09], [1.82, -15.57, 36.25], [-3.73, -2.58, 35.5], [1.82, -15.57, 34.75], [-3.73, -2.58, 32.92], [1.81, -15.57, 32.13], [-3.72, -2.55, 31.43], [1.78, -15.57, 29.62], [-3.74, -2.57, 28.95], [1.88, -15.53, 28.11], [2.5, -13.39, 46.3], [0.26, -12.88, 45.48], [2.5, -13.39, 44.79], [0.25, -12.87, 42.92], [2.5, -13.38, 42.16], [0.26, -12.87, 41.43], [2.5, -13.38, 39.59], [0.26, -12.87, 38.84], [2.5, -13.38, 38.09], [0.26, -12.87, 36.25], [2.5, -13.38, 35.5], [0.26, -12.87, 34.75], [2.5, -13.38, 32.92], [0.24, -12.88, 32.13], [2.51, -13.34, 31.43], [0.2, -12.9, 29.62], [2.48, -13.37, 29.02], [0.34, -12.83, 28.11], [0.94, -10.69, 46.3], [-1.3, -10.18, 45.48], [0.95, -10.69, 44.79], [-1.31, -10.17, 42.92], [0.94, -10.68, 42.16], [-1.3, -10.17, 41.43], [0.94, -10.68, 39.59], [-1.3, -10.17, 38.84], [0.94, -10.68, 38.09], [-1.3, -10.17, 36.25], [0.94, -10.68, 35.5], [-1.3, -10.17, 34.75], [0.94, -10.68, 32.92], [-1.32, -10.18, 32.13], [0.96, -10.65, 31.43], [-1.35, -10.22, 29.61], [0.92, -10.69, 29.06], [-1.22, -10.13, 28.11]], "largest_force_eV_per_A": 0.055}, "notes_on_the_results": {"warnings": ["NaTmS₂'s bare levels, and so the dipole, are those of its partly filled plane, and may be far from a real surface's. So may the line-up, where the crystals hardly bond.", "The comparison with measurements had no search of the whole zone, and took every spin–orbit shift from r²SCAN, so it doesn't test how the edges of CaO₂ are found here."]}, "run_times": ["structure search with the learned potential PET-MAD and D3 (276 atoms): 536 s on 16 vCPUs (AMD EPYC).", "r²SCAN+rVV10 potentials and edges of a bulk crystal in our DFT code, 2 runs (3 to 4 atoms): 4 to 8 s each on 16 vCPUs (AMD EPYC, Intel Xeon).", "HSE06 band edges of a bulk crystal in our DFT code (4 atoms): 19 s on 16 vCPUs (AMD EPYC).", "HSE06 band edges of a bulk crystal in our DFT code (3 atoms): 6 s on 16 vCPUs (AMD EPYC).", "r²SCAN+rVV10 relaxation of a slab in our DFT code (276 atoms): 2,065 s on 60 vCPUs (Intel Xeon).", "r²SCAN+rVV10 single point of a slab in our DFT code (276 atoms): 244 s on 60 vCPUs (Intel Xeon).", "r²SCAN+rVV10 relaxation of a slab in our DFT code, 2 runs (96 to 180 atoms): 167 to 460 s each on 16 vCPUs (AMD EPYC, Intel Xeon).", "r²SCAN+rVV10 single point of a slab in our DFT code, 2 runs (96 to 180 atoms): 130 to 297 s each on 16 vCPUs (Intel Xeon).", "HSE06 band edges of NaTmS₂, at listed points and over the zone, in our DFT code (4 atoms): 9 s on 16 vCPUs (AMD EPYC).", "HSE06 band edges of CaO₂, at listed points and over the zone, in our DFT code (3 atoms): 11 s on 16 vCPUs (AMD EPYC)."]}